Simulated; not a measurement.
{"material": "Pa-3 MgTe₂(100) on Pnma SrIn₂O₄(001)", "family": "junctions of semiconductors and insulators", "design": {"substrate": "SrIn2O4", "film": "MgTe2", "fit": 1}, "method": "One abrupt interface between two stoichiometric slabs in vacuum, at 0 K, with the film strained to the substrate. Indices are on the axes of each space group's standard setting. Each crystal was relaxed beforehand in r²SCAN+rVV10 in VASP. The learned potential PET-MAD ranked its faces and endings, and with D3 chose the arrangement, and but for magnetic metals and some other magnets set the film's thinning and inner displacements and each slab's far face, which DFT holds as they are. r²SCAN+rVV10 in our DFT code (PAW, 480 eV, dipole correction) relaxed up to 6 Å on each side of the interface, and the same atoms of each slab alone, for up to three pairs of endings. The values are those of the pair with the highest work of separation less the cost of its two cuts, which is the potential's less what the bare slabs gain in DFT. Band edges are those of the unstrained bulk crystals in HSE06, plus any spin–orbit shift from r²SCAN in VASP, lined up by the atoms' potentials in each slab's middle, and followed to the interface along any field there.", "check_against_measurements": {"summary": "The valence offsets were compared with published measurements on 103 pairs, whatever face was measured, and the conduction offsets on 40, many of them derived from measured gaps. They were 0.91 and 0.93 eV off (root mean square). Half of the valence offsets were within 0.38 eV, but 19 missed by over 1 eV, and the worst by 3.9 eV. Sorted afterwards, those with a face that is said to be made neutral by a partly filled plane, or with a warning of a field, did no better than predicting no change, and those with a gap of over 6 eV were about 1.2 eV off. The work and the dipole are unchecked. About a fifth of the library was added after this comparison: most of its magnets, ordered alloys and semimetals, every crystal of over 24 atoms, and those with Pr, Nd or a noble gas.", "properties": {"valence offset": {"bar": "missed, with a mean error in a change of 0.92 eV, against a bar of 0.35 and 1.76 for predicting no change", "least_change_taken_as_resolved": "0.95 eV"}, "conduction offset": {"bar": "missed, with a mean error in a change of 0.70 eV, against a bar of 0.35 and 1.42 for predicting no change", "least_change_taken_as_resolved": "0.95 eV"}}}, "warnings": ["Only those faces of SrIn₂O₄ that have small cells were tried, so it may have one of lower energy.", "Nothing tests how far the two crystals would react in time, or whether this interface could be grown. Other faces, endings or oxygen contents can give very different values."], "caution": "Some of these results are doubtful; see the notes after them.", "substrate": {"formula": "SrIn2O4", "space_group": "Pnma", "lattice_lengths_A": [9.829, 3.275, 11.516], "face": "(001)", "cells_in_the_ending": 1, "outer_planes_before_relaxing": "O, SrO at 0.7 Å, In₂ at 1.3 Å, O at 1.6 Å", "on_the_relaxed_bare_face": "each element's outermost atom lies at a depth of 0.0 Å for O, 0.7 Å for Sr and 1.0 Å for In", "hse06_gap_eV": 3.49, "r2scan_rvv10_gap_without_spin_orbit_coupling_eV": 2.58, "spin_orbit_coupling_included": true, "bare_ionisation_energy_eV": 6.8, "bare_electron_affinity_eV": 3.31}, "film": {"formula": "MgTe2", "space_group": "Pa-3", "lattice_lengths_A": [7.043, 7.043, 7.043], "face": "(100)", "cells_in_the_ending": 1, "outer_planes_before_relaxing": "Te₂, Mg₂ at 0.8 Å, Te₂ at 1.6 Å", "on_the_relaxed_bare_face": "each element's outermost atom lies at a depth of 0.0 Å for Te and 1.1 Å for Mg", "note": "The lattice lengths are the unstrained crystal's, and the bare levels the strained film's.", "hse06_gap_eV": 1.74, "r2scan_rvv10_gap_without_spin_orbit_coupling_eV": 1.33, "spin_orbit_coupling_included": true, "bare_ionisation_energy_eV": 5.52, "bare_electron_affinity_eV": 3.77}, "fit": "2 cells of MgTe₂(100) on 3 of SrIn₂O₄(001), with [01-1] along [010], in 96.6 Å² and 252 atoms; the film is strained by −1.3% and −1.4% in the plane and +1.1% along its normal", "values": {"valence_offset_eV": 2.32, "conduction_offset_eV": 0.57, "work_of_separation_J_per_m2": 0.97, "shortest_distance_across_A": 1.94, "interface_dipole_eV": 1.04, "alignment": "staggered (type II), with the lower conduction edge in SrIn₂O₄ and the higher valence edge in MgTe₂"}, "standard_errors": {}, "definitions": {"valence_offset_eV": "The film's valence edge less the substrate's.", "conduction_offset_eV": "The film's conduction edge less the substrate's.", "work_of_separation_J_per_m2": "The energy to part the interface into two relaxed slabs, with the film still strained.", "shortest_distance_across_A": "The shortest distance between an atom of the substrate and one of the film.", "interface_dipole_eV": "How far joining raises the film's levels against the substrate's, from where a common vacuum level puts them."}, "search": ["the learned potential PET-MAD, with D3's dispersion, relaxed 32 placings, and has a work of separation of 0.97 J/m² for this one", "SrIn₂O₄ ends, before relaxing and in one cell of its face, in O, SrO at 0.7 Å, In₂ at 1.3 Å, O at 1.6 Å", "MgTe₂ ends, before relaxing and in one cell of its face, in Te₂, Mg₂ at 0.8 Å, Te₂ at 1.6 Å"], "other_endings": [], "bonding": "shortest distance across 1.94 Å (Mg–O, the film's atom first); contacts within 1.17 times their covalent radii and 0.7 Å of both atoms' shortest: Mg–O 3.1 per nm² at 1.94–2.04 Å, Te–In 2.1 per nm² at 3.18–3.22 Å, Te–Sr 6.2 per nm² at 3.28–3.74 Å", "structure": {"cell_A": [[9.824, 0.0, 0.0], [0.0, 9.829, 0.0], [0.0, 0.0, 60.48]], "symbols": "O O Sr In In O O O O In In Sr O O O O Sr In In O O O O In In Sr O O O O Sr In In O O O O In In Sr O O O O Sr In In O O O O In In Sr O O O O Sr In In O O O O In In Sr O O O O Sr In In O O O O In In Sr O O O O Sr In In O O O O In In Sr O O O O Sr In In O O O O In In Sr O O O O Sr In In O O O O In In Sr O O O O Sr In In O O O O In In Sr O O O O Sr In In O O O O In In Sr O O O O Sr In In O O O O In In Sr O O Te Te Mg Mg Te Te Te Te Mg Mg Te Te Te Te Mg Mg Te Te Te Te Mg Mg Te Te Te Te Mg Mg Te Te Te Te Mg Mg Te Te Te Te Mg Mg Te Te Te Te Mg Mg Te Te Te Te Mg Mg Te Te Te Te Mg Mg Te Te Te Te Mg Mg Te Te Te Te Mg Mg Te Te Te Te Mg Mg Te Te Te Te Mg Mg Te Te", "substrate_atoms": 168, "positions_from_the_learned_potential_A": [[0.82, 9.71, 6.68], [2.46, 2.83, 7.29], [0.82, 7.48, 7.43], [0.82, 4.0, 7.79], [2.46, 0.72, 7.66], [2.45, 5.59, 7.88], [2.46, 8.48, 8.89], [0.82, 1.16, 9.28], [0.82, 4.18, 9.89], [0.82, 9.05, 10.26], [2.46, 5.62, 10.26], [2.46, 2.37, 10.73], [0.82, 6.92, 10.91], [2.46, 9.59, 11.55], [2.46, 4.69, 12.26], [0.82, 2.03, 12.83], [2.46, 7.31, 13.0], [2.46, 0.69, 13.48], [0.82, 4.12, 13.54], [0.82, 9.04, 13.9], [0.82, 6.11, 14.52], [2.46, 3.72, 15.0], [2.46, 0.79, 15.62], [2.46, 5.71, 15.98], [0.82, 9.14, 16.04], [0.82, 2.51, 16.52], [2.46, 7.8, 16.68], [0.82, 5.13, 17.26], [0.82, 0.22, 18.01], [2.46, 2.88, 18.59], [0.82, 7.43, 18.76], [0.82, 4.23, 19.24], [2.46, 0.8, 19.29], [2.46, 5.71, 19.66], [2.46, 8.64, 20.28], [0.82, 1.19, 20.76], [0.82, 4.12, 21.38], [0.82, 9.03, 21.74], [2.46, 5.6, 21.8], [2.46, 2.4, 22.27], [0.82, 6.95, 22.44], [2.46, 9.61, 23.02], [2.46, 4.66, 23.73], [0.81, 2.01, 24.4], [2.45, 7.37, 24.46], [2.46, 0.7, 25.05], [0.81, 4.11, 24.98], [0.82, 9.11, 25.43], [0.8, 6.06, 25.91], [2.47, 3.63, 26.41], [2.47, 0.73, 27.37], [2.46, 5.71, 27.25], [0.8, 8.99, 27.58], [0.87, 2.57, 27.95], [2.46, 7.75, 27.85], [0.99, 5.01, 28.68], [4.09, 9.71, 6.68], [5.73, 2.83, 7.29], [4.09, 7.48, 7.43], [4.09, 4.0, 7.79], [5.73, 0.72, 7.66], [5.73, 5.59, 7.88], [5.73, 8.48, 8.89], [4.09, 1.16, 9.28], [4.09, 4.18, 9.89], [4.09, 9.05, 10.26], [5.73, 5.62, 10.26], [5.73, 2.37, 10.73], [4.09, 6.92, 10.91], [5.73, 9.59, 11.55], [5.73, 4.69, 12.26], [4.09, 2.03, 12.83], [5.73, 7.31, 13.0], [5.73, 0.69, 13.48], [4.09, 4.12, 13.54], [4.09, 9.04, 13.9], [4.09, 6.11, 14.52], [5.73, 3.72, 15.0], [5.73, 0.79, 15.62], [5.73, 5.71, 15.98], [4.09, 9.14, 16.04], [4.09, 2.51, 16.52], [5.73, 7.8, 16.68], [4.09, 5.13, 17.26], [4.09, 0.22, 18.01], [5.73, 2.88, 18.59], [4.09, 7.43, 18.76], [4.09, 4.23, 19.24], [5.73, 0.8, 19.29], [5.73, 5.71, 19.66], [5.73, 8.64, 20.28], [4.09, 1.19, 20.76], [4.09, 4.12, 21.38], [4.09, 9.03, 21.74], [5.73, 5.6, 21.8], [5.73, 2.4, 22.27], [4.09, 6.95, 22.44], [5.73, 9.61, 23.02], [5.75, 4.64, 23.74], [4.1, 2.01, 24.38], [5.74, 7.32, 24.51], [5.72, 0.7, 25.02], [4.11, 4.1, 24.98], [4.09, 9.11, 25.43], [4.11, 6.07, 25.89], [5.72, 3.69, 26.53], [5.76, 0.74, 27.32], [5.68, 5.7, 27.51], [4.09, 9.01, 27.59], [4.1, 2.61, 27.98], [5.74, 7.77, 27.84], [3.93, 5.07, 28.68], [7.37, 9.71, 6.68], [9.0, 2.83, 7.29], [7.37, 7.48, 7.43], [7.37, 4.0, 7.79], [9.01, 0.72, 7.66], [9.0, 5.59, 7.88], [9.01, 8.48, 8.89], [7.37, 1.16, 9.28], [7.37, 4.18, 9.89], [7.37, 9.05, 10.26], [9.01, 5.62, 10.26], [9.01, 2.37, 10.73], [7.37, 6.92, 10.91], [9.01, 9.59, 11.55], [9.01, 4.69, 12.26], [7.37, 2.03, 12.83], [9.01, 7.31, 13.0], [9.01, 0.69, 13.48], [7.37, 4.12, 13.54], [7.37, 9.04, 13.9], [7.37, 6.11, 14.52], [9.01, 3.72, 15.0], [9.01, 0.79, 15.62], [9.01, 5.71, 15.98], [7.37, 9.14, 16.04], [7.37, 2.51, 16.52], [9.01, 7.8, 16.68], [7.37, 5.13, 17.26], [7.37, 0.22, 18.01], [9.01, 2.88, 18.59], [7.37, 7.43, 18.76], [7.37, 4.23, 19.24], [9.01, 0.8, 19.29], [9.01, 5.71, 19.66], [9.01, 8.64, 20.28], [7.37, 1.19, 20.76], [7.37, 4.12, 21.38], [7.37, 9.03, 21.74], [9.01, 5.6, 21.8], [9.01, 2.4, 22.27], [7.37, 6.95, 22.44], [9.01, 9.61, 23.02], [8.99, 4.64, 23.75], [7.37, 2.03, 24.44], [8.99, 7.31, 24.56], [9.01, 0.69, 25.02], [7.37, 4.13, 25.05], [7.37, 9.1, 25.34], [7.35, 6.04, 26.0], [9.02, 3.7, 26.55], [8.99, 0.72, 27.37], [9.03, 5.67, 27.56], [7.35, 9.0, 27.44], [7.38, 2.59, 28.01], [8.96, 7.75, 27.71], [7.31, 5.09, 28.78], [8.11, 7.41, 53.79], [4.32, 6.28, 53.8], [6.94, 9.83, 52.7], [6.74, 5.12, 52.7], [5.48, 2.53, 52.22], [9.26, 3.64, 52.22], [6.86, 6.18, 50.09], [3.1, 5.03, 50.09], [9.3, 2.62, 49.39], [4.45, 2.56, 49.39], [6.86, 3.91, 48.54], [0.83, 5.03, 48.54], [8.19, 7.48, 46.6], [4.4, 6.37, 46.6], [6.85, 0.11, 45.79], [6.85, 5.03, 45.79], [5.52, 2.57, 44.98], [9.31, 3.69, 44.98], [6.86, 6.14, 43.04], [3.06, 5.03, 43.04], [9.32, 2.57, 42.23], [4.4, 2.58, 42.22], [6.86, 3.91, 41.42], [0.83, 5.03, 41.42], [8.19, 7.48, 39.48], [4.4, 6.37, 39.48], [6.85, 0.11, 38.68], [6.85, 5.03, 38.67], [5.52, 2.57, 37.86], [9.31, 3.69, 37.86], [6.86, 6.14, 35.92], [3.06, 5.03, 35.92], [9.25, 2.72, 35.11], [4.45, 2.63, 35.26], [6.76, 3.99, 34.19], [0.91, 5.04, 34.17], [8.34, 7.4, 32.04], [4.56, 6.41, 31.97], [6.84, 0.03, 31.96], [7.0, 5.23, 30.69], [5.77, 2.57, 30.97], [9.41, 3.44, 30.84], [3.19, 2.5, 53.79], [9.24, 1.36, 53.8], [2.03, 4.91, 52.7], [1.83, 0.2, 52.7], [0.56, 7.44, 52.22], [4.35, 8.56, 52.22], [1.95, 1.27, 50.09], [8.01, 0.12, 50.09], [4.39, 7.53, 49.39], [9.36, 7.48, 49.39], [1.95, 8.83, 48.54], [5.74, 0.12, 48.54], [3.28, 2.57, 46.6], [9.31, 1.46, 46.6], [1.94, 5.03, 45.79], [1.94, 0.11, 45.79], [0.6, 7.49, 44.98], [4.39, 8.6, 44.98], [1.95, 1.23, 43.04], [7.97, 0.12, 43.04], [4.4, 7.49, 42.23], [9.31, 7.49, 42.22], [1.95, 8.83, 41.42], [5.74, 0.12, 41.42], [3.28, 2.57, 39.48], [9.31, 1.46, 39.48], [1.94, 5.03, 38.68], [1.94, 0.11, 38.67], [0.6, 7.49, 37.86], [4.39, 8.6, 37.86], [1.95, 1.23, 35.92], [7.97, 0.12, 35.92], [4.44, 7.37, 35.03], [9.29, 7.38, 35.05], [1.96, 8.73, 34.43], [5.64, 0.1, 34.46], [2.92, 2.74, 31.17], [9.27, 1.35, 32.6], [2.47, 5.38, 30.04], [1.99, 0.14, 31.93], [0.85, 7.87, 30.59], [4.45, 8.94, 30.81]], "relaxed_positions_A": [[0.82, 9.71, 6.68], [2.46, 2.83, 7.29], [0.82, 7.48, 7.43], [0.82, 4.0, 7.79], [2.46, 0.72, 7.66], [2.45, 5.59, 7.88], [2.46, 8.48, 8.89], [0.82, 1.16, 9.28], [0.82, 4.18, 9.89], [0.82, 9.05, 10.26], [2.46, 5.62, 10.26], [2.46, 2.37, 10.73], [0.82, 6.92, 10.91], [2.46, 9.59, 11.55], [2.46, 4.69, 12.26], [0.82, 2.03, 12.83], [2.46, 7.31, 13.0], [2.46, 0.69, 13.48], [0.82, 4.12, 13.54], [0.82, 9.04, 13.9], [0.82, 6.11, 14.52], [2.46, 3.72, 15.0], [2.46, 0.79, 15.62], [2.46, 5.71, 15.98], [0.82, 9.14, 16.04], [0.82, 2.51, 16.52], [2.46, 7.8, 16.68], [0.82, 5.13, 17.26], [0.82, 0.22, 18.01], [2.46, 2.88, 18.59], [0.82, 7.43, 18.76], [0.82, 4.23, 19.24], [2.46, 0.8, 19.29], [2.46, 5.71, 19.66], [2.46, 8.64, 20.28], [0.82, 1.19, 20.76], [0.82, 4.12, 21.38], [0.82, 9.03, 21.74], [2.46, 5.6, 21.8], [2.46, 2.4, 22.27], [0.82, 6.95, 22.44], [2.46, 9.61, 23.02], [2.46, 4.65, 23.72], [0.82, 2.01, 24.39], [2.46, 7.37, 24.47], [2.46, 0.7, 25.05], [0.81, 4.1, 24.98], [0.83, 9.11, 25.42], [0.81, 6.05, 25.9], [2.47, 3.62, 26.4], [2.47, 0.73, 27.35], [2.46, 5.7, 27.23], [0.81, 8.98, 27.57], [0.87, 2.56, 27.96], [2.47, 7.74, 27.79], [1.0, 5.02, 28.68], [4.09, 9.71, 6.68], [5.73, 2.83, 7.29], [4.09, 7.48, 7.43], [4.09, 4.0, 7.79], [5.73, 0.72, 7.66], [5.73, 5.59, 7.88], [5.73, 8.48, 8.89], [4.09, 1.16, 9.28], [4.09, 4.18, 9.89], [4.09, 9.05, 10.26], [5.73, 5.62, 10.26], [5.73, 2.37, 10.73], [4.09, 6.92, 10.91], [5.73, 9.59, 11.55], [5.73, 4.69, 12.26], [4.09, 2.03, 12.83], [5.73, 7.31, 13.0], [5.73, 0.69, 13.48], [4.09, 4.12, 13.54], [4.09, 9.04, 13.9], [4.09, 6.11, 14.52], [5.73, 3.72, 15.0], [5.73, 0.79, 15.62], [5.73, 5.71, 15.98], [4.09, 9.14, 16.04], [4.09, 2.51, 16.52], [5.73, 7.8, 16.68], [4.09, 5.13, 17.26], [4.09, 0.22, 18.01], [5.73, 2.88, 18.59], [4.09, 7.43, 18.76], [4.09, 4.23, 19.24], [5.73, 0.8, 19.29], [5.73, 5.71, 19.66], [5.73, 8.64, 20.28], [4.09, 1.19, 20.76], [4.09, 4.12, 21.38], [4.09, 9.03, 21.74], [5.73, 5.6, 21.8], [5.73, 2.4, 22.27], [4.09, 6.95, 22.44], [5.73, 9.61, 23.02], [5.75, 4.63, 23.73], [4.1, 2.01, 24.37], [5.74, 7.32, 24.51], [5.73, 0.69, 25.02], [4.11, 4.09, 24.97], [4.1, 9.11, 25.42], [4.12, 6.06, 25.87], [5.72, 3.68, 26.51], [5.76, 0.74, 27.31], [5.69, 5.7, 27.49], [4.1, 9.01, 27.58], [4.11, 2.6, 27.98], [5.75, 7.76, 27.82], [3.94, 5.08, 28.65], [7.37, 9.71, 6.68], [9.0, 2.83, 7.29], [7.37, 7.48, 7.43], [7.37, 4.0, 7.79], [9.01, 0.72, 7.66], [9.0, 5.59, 7.88], [9.01, 8.48, 8.89], [7.37, 1.16, 9.28], [7.37, 4.18, 9.89], [7.37, 9.05, 10.26], [9.01, 5.62, 10.26], [9.01, 2.37, 10.73], [7.37, 6.92, 10.91], [9.01, 9.59, 11.55], [9.01, 4.69, 12.26], [7.37, 2.03, 12.83], [9.01, 7.31, 13.0], [9.01, 0.69, 13.48], [7.37, 4.12, 13.54], [7.37, 9.04, 13.9], [7.37, 6.11, 14.52], [9.01, 3.72, 15.0], [9.01, 0.79, 15.62], [9.01, 5.71, 15.98], [7.37, 9.14, 16.04], [7.37, 2.51, 16.52], [9.01, 7.8, 16.68], [7.37, 5.13, 17.26], [7.37, 0.22, 18.01], [9.01, 2.88, 18.59], [7.37, 7.43, 18.76], [7.37, 4.23, 19.24], [9.01, 0.8, 19.29], [9.01, 5.71, 19.66], [9.01, 8.64, 20.28], [7.37, 1.19, 20.76], [7.37, 4.12, 21.38], [7.37, 9.03, 21.74], [9.01, 5.6, 21.8], [9.01, 2.4, 22.27], [7.37, 6.95, 22.44], [9.01, 9.61, 23.02], [8.99, 4.64, 23.74], [7.38, 2.03, 24.43], [9.0, 7.31, 24.56], [9.01, 0.68, 25.01], [7.37, 4.12, 25.04], [7.37, 9.1, 25.34], [7.36, 6.04, 25.98], [9.03, 3.69, 26.54], [8.99, 0.72, 27.35], [9.04, 5.66, 27.56], [7.36, 8.99, 27.44], [7.39, 2.57, 27.99], [8.97, 7.74, 27.67], [7.33, 5.09, 28.76], [8.08, 7.44, 53.86], [4.3, 6.31, 53.86], [6.92, 9.86, 52.76], [6.72, 5.15, 52.76], [5.45, 2.56, 52.28], [9.24, 3.67, 52.28], [6.84, 6.21, 50.15], [3.07, 5.06, 50.15], [9.28, 2.65, 49.46], [4.43, 2.59, 49.45], [6.84, 3.94, 48.6], [0.8, 5.06, 48.6], [8.17, 7.51, 46.66], [4.38, 6.4, 46.66], [6.83, 0.14, 45.86], [6.83, 5.06, 45.85], [5.49, 2.6, 45.04], [9.28, 3.72, 45.04], [6.84, 6.17, 43.1], [3.04, 5.06, 43.1], [9.29, 2.6, 42.29], [4.38, 2.61, 42.29], [6.84, 3.94, 41.48], [0.8, 5.06, 41.48], [8.17, 7.51, 39.54], [4.38, 6.4, 39.54], [6.83, 0.14, 38.74], [6.83, 5.06, 38.73], [5.49, 2.6, 37.92], [9.28, 3.72, 37.92], [6.84, 6.17, 35.98], [3.04, 5.06, 35.98], [9.21, 2.74, 35.18], [4.43, 2.65, 35.3], [6.74, 4.04, 34.23], [0.88, 5.07, 34.24], [8.3, 7.45, 31.98], [4.53, 6.48, 31.96], [6.83, 0.12, 31.94], [6.94, 5.3, 30.64], [5.77, 2.66, 30.96], [9.35, 3.39, 30.83], [3.17, 2.53, 53.86], [9.21, 1.39, 53.86], [2.0, 4.94, 52.76], [1.8, 0.23, 52.76], [0.54, 7.47, 52.28], [4.33, 8.59, 52.28], [1.93, 1.3, 50.15], [7.98, 0.15, 50.15], [4.37, 7.56, 49.46], [9.34, 7.51, 49.45], [1.92, 8.86, 48.6], [5.71, 0.15, 48.6], [3.26, 2.6, 46.66], [9.29, 1.49, 46.66], [1.92, 5.06, 45.86], [1.92, 0.14, 45.85], [0.58, 7.52, 45.04], [4.37, 8.63, 45.04], [1.92, 1.26, 43.1], [7.95, 0.15, 43.1], [4.38, 7.52, 42.29], [9.29, 7.52, 42.29], [1.92, 8.86, 41.48], [5.71, 0.15, 41.48], [3.26, 2.6, 39.54], [9.29, 1.49, 39.54], [1.92, 5.06, 38.74], [1.92, 0.14, 38.73], [0.58, 7.52, 37.92], [4.37, 8.63, 37.92], [1.92, 1.26, 35.98], [7.95, 0.15, 35.98], [4.42, 7.42, 35.12], [9.27, 7.41, 35.12], [1.94, 8.77, 34.47], [5.64, 0.12, 34.48], [2.82, 2.79, 31.15], [9.25, 1.36, 32.66], [2.49, 5.42, 30.01], [1.99, 0.21, 31.97], [0.83, 7.96, 30.58], [4.44, 9.0, 30.77]], "largest_force_eV_per_A": 0.078}, "notes_on_the_results": {"warnings": ["The joined cell has rearranged, moving an atom of Mg in MgTe₂ by 1.7 Å, and another search could end elsewhere."]}, "run_times": ["structure search with the learned potential PET-MAD and D3 (252 atoms): 506 s on 16 vCPUs (AMD EPYC).", "r²SCAN+rVV10 potentials and edges of a bulk crystal in our DFT code, 2 runs (12 to 28 atoms): 6 to 10 s each on 16 vCPUs (AMD EPYC).", "HSE06 band edges of a bulk crystal in our DFT code (28 atoms): 8 s on 60 vCPUs (AMD EPYC).", "HSE06 band edges of a bulk crystal in our DFT code (12 atoms): 18 s on 16 vCPUs (AMD EPYC).", "r²SCAN+rVV10 relaxation of a slab in our DFT code, 3 runs (84 to 252 atoms): 71 to 1,402 s each on 16 vCPUs (Intel Xeon).", "r²SCAN+rVV10 single point of a slab in our DFT code, 3 runs (84 to 252 atoms): 42 to 324 s each on 16 vCPUs (AMD EPYC, Intel Xeon)."]}